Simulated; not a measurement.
{"series": "Local modes of Cl_Se–H_i in bulk 2H-WSe₂, by charge", "what_changes": "the charge", "about": "These values are gathered from the members' own records, and the series may have further members that aren't given here. A pair of members is compared in the methods that have both. The methods disagree on it if two put it in opposite orders, each by more than any stated margin, and it's otherwise too close to tell if one is within that margin. Signs are counted likewise. A percentage is null where the mean size is within the margin. Agreement between methods doesn't show that they're right.", "quantities": [{"quantity": "the harmonic wavenumber of the highest local vibrational mode of the defect's light atoms and their neighbours, in cm⁻¹", "methods_and_checks": ["Plane-wave PAW DFT in VASP, by finite displacements, in cells of 64 to 224 sites. Each method relaxes the defect itself, on one fixed lattice. A mode counts as local only outside the host's phonon bands, so a defect with none may still vibrate faster than one whose mode lies in a gap between them. Another method's value is for the mode that is highest in r²SCAN, though it may not be that method's own highest. It's r²SCAN's value times their ratio, which may be from a smaller cell or fewer k-points. A small v is a vacancy. For modes of H, r²SCAN passed a check against 43 measured lines, mostly stretches, in Si, Ge, III–V and II–VI compounds and oxides. Taking the anharmonic fundamental where one is given, it was 3.3% off on average and 12% at worst, and its changes between defects in one host were 15% off, with the right sign in all 61 that were over 3%. Ten of those stretches have only a harmonic value, which was 5% too high on average. With the same anharmonic shifts, HSE06 was about 4% off (mostly too high), PBEsol 6% (mostly too low) and RPBE 3%."], "members": [{"member": "-1", "note": "In r²SCAN it lies 343% above the host's phonon bands. The light atom with the largest share is H (99%), which is nearest to W at 1.81 Å and W at 1.82 Å.", "r²SCAN": 1387.0, "HSE06": 1357.0, "PBEsol": 1394.0, "RPBE": 1404.0}, {"member": "0", "note": "In r²SCAN it lies 657% above the host's phonon bands. The light atom with the largest share is H (100%), which is nearest to W at 1.62 Å and Cl at 1.91 Å.", "r²SCAN": 2369.0, "HSE06": 2394.0, "PBEsol": 2257.0, "RPBE": 2299.0}], "agreement": {"margin": 10.0, "all methods": {"on_each_member's_sign": {"agree": 2, "disagree": 0}, "on_each_pair's_order": {"agree": 1, "disagree": 0}}, "HSE06 against r²SCAN": {"on_each_member's_sign": {"agree": 2, "disagree": 0}, "on_each_pair's_order": {"agree": 1, "disagree": 0}, "mean_difference": -2.5, "mean_absolute_difference_as_percent_of_the_mean_size": 1.5, "mean_absolute_difference_in_changes_between_members_as_percent_of_their_mean_size": 5.6}, "PBEsol against r²SCAN": {"on_each_member's_sign": {"agree": 2, "disagree": 0}, "on_each_pair's_order": {"agree": 1, "disagree": 0}, "mean_difference": -52.5, "mean_absolute_difference_as_percent_of_the_mean_size": 3.2, "mean_absolute_difference_in_changes_between_members_as_percent_of_their_mean_size": 12.1}, "RPBE against r²SCAN": {"on_each_member's_sign": {"agree": 2, "disagree": 0}, "on_each_pair's_order": {"agree": 1, "disagree": 0}, "mean_difference": -26.5, "mean_absolute_difference_as_percent_of_the_mean_size": 2.3, "mean_absolute_difference_in_changes_between_members_as_percent_of_their_mean_size": 8.9}}}]}